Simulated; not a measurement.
{"formula": "V5TcSi2", "space_group": "P-4m2", "property": "Bader charges", "method": {"name": "r²SCAN, with Bader's analysis of the density", "program": "our DFT code", "known_error": "In our tests on over 100 crystals, our DFT code's and VASP's mean charges of an element differed by 0.01 e in the median, and by about 0.3 e at most, in perchlorates, where our DFT code's match a calculation with all the electrons."}, "notes": ["Sites are numbered by element in the order of the structure's list, and are given only where an element's atoms differ by 0.05 e or more.", "A Bader charge is not an oxidation state: in a salt it's usually smaller, and in an alloy it also counts how the atoms share the space.", "Our own script averages the atoms' charges, and gives any maximum of the density on a bond between two like atoms of a non-metal or metalloid to those atoms.", "Electrons between the atoms, as in an electride, count as an atom's unless the density has a maximum there."], "values": {"mean_charges_e": {"V": 0.65, "Tc": -0.93, "Si": -1.15}, "charges_of_unlike_sites_e": {"V1": 0.8, "V2": 0.61}, "mean_basin_volumes_Å3": {"V": 10.6, "Tc": 17.2, "Si": 16.1}}, "structure": {"cell": {"a": 4.661, "c": 4.715}, "sites": [["V", "1a", 0, 0, 0], ["V", "4k", 0.2515, 0.5, 0.2508], ["Tc", "1d", 0, 0, 0.5], ["Si", "2g", 0, 0.5, 0.7578]], "relaxed_in": "r²SCAN", "starting_structure": "a guess, made by putting other elements into another crystal's structure, and relaxing or resizing it with learned potentials"}, "ground_state": {"method": "r²SCAN", "program": "our DFT code", "energy_above_hull_meV_per_atom": 0, "magnetic_order": "none"}, "run_times": {"this_property": ["Our DFT code, r²SCAN single point with Bader charges (8 atoms, 864 k-points): 67 s on 4 vCPUs (Intel Xeon)."]}}